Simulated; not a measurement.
{"formula": "Cs2KGdAt6", "space_group": "Fm-3m", "property": "magnetic ordering temperature, exchange couplings and magnons", "method": {"name": "r²SCAN+rVV10 fit to collinear orders' energies, with a classical Monte Carlo", "program": "The DFT code and UppASD 6.0.2", "known_error": "Our tests had too few crystals with such spins to give its error."}, "notes": ["These values belong to the calculated collinear order, which may well not be the real one, and another order would have others.", "The couplings are from the energies of collinear orders, with the relaxed crystal held. 8 runs were made, in cells of up to 40 atoms. The k-meshes have 6 to 16 points.", "The Curie–Weiss temperature is much rougher than an ordering temperature, and can have the wrong sign where couplings compete.", "With the same couplings, quantum spins S would have mean-field and Curie–Weiss temperatures (S + 1)/S times as large as these classical ones.", "The model leaves out the spins' dipolar energy, which matters where they order at a few kelvin.", "The values leave out spin–orbit coupling.", "The remaining notes are on the crystal's structure and ground state.", "Nearly all the compounds of At from which the hull is built are copies of like elements' compounds, so a missing competing phase is likelier than usual.", "Spin–orbit coupling, left out unless a result names it, is strong in At. In our r²SCAN tests it raised four astatides' formation energies by 0.2 eV per At atom, lowered KAtF₄'s by as much, and narrowed the astatides' gaps by up to 0.9 eV.", "The gap in r²SCAN+rVV10 is typically 20 to 30% too narrow, by our tests.", "With spin–orbit coupling a gap in r²SCAN+rVV10 is usually too narrow, so it needn't be nearer the real one than the gap without.", "r²SCAN+rVV10 can choose the wrong magnetic order, or give one to a crystal that really has none."], "caution": "Some of these results are doubtful; see the notes after them.", "values": {"curie_temperature_K": null}, "structure": {"cell": {"a": 12.874}, "sites": [["Cs", "8c", 0.25, 0.25, 0.25], ["K", "4a", 0, 0, 0], ["Gd", "4b", 0.5, 0.5, 0.5], ["At", "24e", 0.259, 0, 0]], "relaxed_in": "r²SCAN+rVV10", "starting_structure": "a guess, made by putting other elements into another crystal's structure, with its cell estimated from like compounds, by learned potentials and a fit to DFT's volumes"}, "ground_state": {"method": "r²SCAN+rVV10", "program": "dft", "energy_above_hull_meV_per_atom": 59, "magnetic_order": "ferromagnetic", "kind_of_order_is_decided_in_this_method": false}, "notes_on_the_results": {"notes": ["The fit is too poor for any of the figures below to be given as a value. Such a misfit comes from couplings of more than two spins, from orbitals that are filled differently in different orders, or from longer couplings than could be fitted.", "They are fitted to E = −Σ J e·e over pairs of unit vectors, so a positive J favours parallel spins. There is 1 coupling, out to 9.1 Å, which takes in those of longer bonds. The fit misses the energies by 0.01 meV per spin, where those energies span 0.11 meV per spin. The spins are Gd 7.0 μB, by the orders' net moments.", "The chief couplings in meV, each with the first atom's number of such neighbours: Gd–Gd −0.01 (12 at 9.10 Å).", "All of one atom's couplings add up to: Gd −0.15 meV.", "Cooled in UppASD, the model ends in a spiral or canted state, 0.10 meV per spin below this order. In that state the Gd–Gd pairs at 9.10 Å that are parallel in this order have a mean cosine of −0.33.", "In a classical Monte Carlo (UppASD) the cooled state orders at 0.06 K, against 0.20 K in mean field. That state isn't the collinear order that was calculated. In one direction its order has next to no stiffness, since its layers or chains are hardly coupled or since couplings cancel, and a lone layer or chain of such spins never quite orders. So the Monte Carlo's figure is only an estimate: the temperature at which the order spreads across the finite sample that was simulated, or across one of its layers. Whether and where the real crystal orders would depend on its anisotropy and on quantum fluctuations, which are left out. The Curie–Weiss temperature is −0.59 K for these classical spins.", "The remaining notes are on the crystal's structure and ground state.", "The magnetic order is undecided, since the lowest states are too close to rank with confidence. The spins lie 9.1 Å or more apart and hardly couple, so they would be paramagnetic at all but the lowest temperatures."]}, "run_times": {"this_property": ["r²SCAN+rVV10 single point, 2 runs (20 atoms, 8 k-points, spin-polarised): 3.5 to 3.7 min each on 4 vCPUs (Intel Xeon).", "r²SCAN+rVV10 single point, 6 runs (spin-polarised): from 79 s (20 atoms, 16 k-points) to 9.0 min (40 atoms, 6 k-points) on 16 vCPUs (Intel Xeon), summing to 28 min.", "UppASD, classical Heisenberg Monte Carlo temperature scan with the model's ground state (1 spin and 6 couplings per cell, supercells of some thousands of spins): 42 s on 16 vCPUs (AMD EPYC).", "Together these used 8.2 vCPU-hours."]}}